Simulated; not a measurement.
{"property": "nucleation of a metal on a surface: a small cluster, flat against heaped", "metal": "Nb", "atoms": 5, "substrate": "bare MgO(100)", "series": ["Nb clusters on bare MgO(100), by the number of atoms", "Clusters of 5 atoms on bare MgO(100), by the metal", "Clusters of 5 Nb atoms, by the substrate"], "slab": "The slab was cut from the bulk crystal, with 3 planes, of which the lowest is held. Its back is bare and relaxed. Its cell has 96 atoms.", "method": "Plane-wave PAW DFT, with a dipole correction, a 2×2 k-mesh shifted off Γ and 0.03 eV of Gaussian smearing, from which the energies are extrapolated to none. r²SCAN+rVV10 (cutoff 570 eV) chose the structures. PBEsol (510 eV) and rev-vdW-DF2 (510 eV) relaxed those again wherever they give a value, with no wider search. All are on r²SCAN+rVV10's lattice. In the DFT code each final energy had a search for lower electronic states with collinear spins, which doesn't try every magnetic order. There is no spin–orbit, zero-point or thermal term, and no vibrations were calculated. The free atom is in each method's lowest state, which needn't be the real atom's.", "search": "The learned potentials PET-MAD-S v1.6.0 and PET-OMat-S v1.0.0 (with D3) and a third one relaxed 470 random, grown and altered starts, and any that split or came within 4.3 Å of its periodic image was dropped. r²SCAN+rVV10 at 450 eV on a 1×1 k-mesh shifted off Γ began to relax 21 of their low structures, and went on with 6, of which 2 had the full settings. A potential also chose some of the relaxations' steps, but every structure here ends on DFT's own forces (at most 0.06 eV/Å, or 0.08 in the other relaxed methods).", "definitions": "A cluster is heaped if an atom sits on top of others, or stands over 1.2 Å above one and clearly further from the slab, so an upright one counts. Any other is called flat, and can be tilted, puckered or even three-dimensional. Either may be a saddle. One under which a bond of the slab has parted counts apart, as reacted. Reactions, alloying and defects weren't searched for. But for their difference, the energies are of the lower of flat and heaped, and a positive binding is a gain.", "known_errors": "This method missed our own marks against measurements. In r²SCAN+rVV10, dimers' binding on metals had a median error of 47% (0.09 eV; always guessing the measured median gives 34%), too strong in 6 of 14, with the right sign in 10 of 11 changes over 0.1 eV. Lone atoms' binding, nearly all on metals, had a median error of 26% (0.53 eV; always guessing the measured median gives 15%), too strong in 21 of 26, with the right sign in 48 of 62 changes over 0.1 eV. Whether the flat cluster of six is the lower gave the observed wetting in 50 of 59 pairs, and wrongly said 'wets' in 9 and 'does not wet' in 0, while guessing that metals alone are wetted gets 50. No nitride, silica or passivated face was among these. A search of twice the effort from another seed, on 25 random pairs of this sort, ended over 0.1 eV lower for 8 of 129 structures and as much higher for 1 (by at most 1.2 eV, or 11% of that one's binding against free atoms). It found 6 forms that the first hadn't, and missed 3. With a denser mesh (and a metal one layer thicker) or a wider sheet, the binding per atom of 12 clusters of four against free atoms moved by at most 0.09 eV (2%). Heaped less flat moved by at most 0.11 eV (10% of its mean size), but for one case whose new search missed the lowest heap, by 2.0 eV.", "doubts": ["Some of these results are doubtful; see the notes after them."], "note": "Its flat form's atoms differ in height by 1.0 Å, so that form isn't a level layer.", "energies_eV": {"heaped less flat, for the whole cluster (positive if flat is lower)": {"r²SCAN+rVV10": -0.87, "PBEsol": -1.07, "rev-vdW-DF2": -0.99}, "binding per atom, against lone adatoms": {"r²SCAN+rVV10": 2.52, "PBEsol": 3.38, "rev-vdW-DF2": 3.17}, "binding of the last atom, against a lone adatom": {"r²SCAN+rVV10": 2.83, "PBEsol": 3.8, "rev-vdW-DF2": 3.64}, "energy per atom over the bulk metal": {"r²SCAN+rVV10": 2.58, "PBEsol": 2.59, "rev-vdW-DF2": 2.52}, "binding per atom, against free atoms": {"r²SCAN+rVV10": 4.18, "PBEsol": 5.11, "rev-vdW-DF2": 4.82}, "binding against two clusters, of 3 and 2 atoms": {"r²SCAN+rVV10": 4.02, "PBEsol": 4.47, "rev-vdW-DF2": 4.17}}, "agreement_on_the_sign": {"heaped less flat, for the whole cluster (positive if flat is lower)": "all 3 methods agree", "binding per atom, against lone adatoms": "all 3 methods agree"}, "structures_in_r²SCAN+rVV10": {"surface_cell_ang": [[11.87, 0.0], [0.0, 11.87]], "flat": {"shape": "planar", "raised_atoms": 0, "distances_between_neighbours_ang": [2.21, 2.26, 2.42, 2.58, 2.64, 2.7, 2.91], "each_atom's_nearest_in_the_slab_ang": ["O 2.26", "O 2.27", "O 2.21", "O 2.22", "Mg 3.11"], "heights_over_the_clean_slab's_highest_atom_but_H_ang": [2.28, 2.26, 2.21, 2.3, 3.2], "largest_move_of_a_slab_atom_but_H_ang": 0.19, "bader_charge_e": -0.13, "atoms'_Hirshfeld_moments_muB": [-0.5, -0.1, -0.1, -0.6, 0.3], "moment_of_the_cell_muB": -1.0, "highest_filled_and_lowest_empty_level_on_the_mesh_from_the_vacuum_eV": [-3.87, -3.17], "binding_within_the_cluster_lifted_off_and_frozen_eV": 14.83, "binding_of_that_frozen_cluster_to_the_slab_eV": 5.19, "distance_to_its_periodic_image_ang": 7.7, "atoms_from_its_middle_ang": ["Nb -1.68 -0.81 -0.17", "Nb 0.80 -1.49 -0.19", "Nb -1.97 1.43 -0.24", "Nb 0.43 1.18 -0.15", "Nb 2.42 -0.32 0.75"], "nearest_slab_atoms_ang": ["O -2.11 1.66 -2.44", "O 0.88 1.63 -2.28", "O -2.07 -1.37 -2.32", "O 0.94 -1.46 -2.46", "Mg -0.56 0.10 -2.55", "Mg -0.59 -2.94 -2.45", "Mg -3.64 0.13 -2.41", "Mg 2.48 0.09 -2.34", "Mg -0.61 3.19 -2.43", "Mg 2.46 -2.90 -2.50", "Mg -3.60 3.14 -2.50"]}, "heaped": {"shape": "three-dimensional", "raised_atoms": 1, "distances_between_neighbours_ang": [2.5, 2.5, 2.5, 2.5, 2.54, 2.54, 2.75, 2.77, 3.08], "each_atom's_nearest_in_the_slab_ang": ["Mg 4.33", "O 2.21", "O 2.23", "O 2.23", "O 2.21"], "heights_over_the_clean_slab's_highest_atom_but_H_ang": [4.24, 2.31, 2.22, 2.22, 2.3], "largest_move_of_a_slab_atom_but_H_ang": 0.16, "bader_charge_e": -0.06, "atoms'_Hirshfeld_moments_muB": [0.0, 0.4, 0.2, 0.2, 0.0], "moment_of_the_cell_muB": 1.0, "highest_filled_and_lowest_empty_level_on_the_mesh_from_the_vacuum_eV": [-3.37, -2.84], "binding_within_the_cluster_lifted_off_and_frozen_eV": 16.22, "binding_of_that_frozen_cluster_to_the_slab_eV": 4.67, "distance_to_its_periodic_image_ang": 9.4, "atoms_from_its_middle_ang": ["Nb -0.01 0.01 1.58", "Nb -1.39 1.39 -0.35", "Nb -1.09 -1.09 -0.44", "Nb 1.09 1.09 -0.44", "Nb 1.39 -1.39 -0.36"], "nearest_slab_atoms_ang": ["O 1.57 -1.57 -2.55", "O -1.57 1.57 -2.55", "O -1.48 -1.49 -2.60", "O 1.49 1.49 -2.60", "Mg 0.00 0.00 -2.74", "Mg 0.02 -3.08 -2.60", "Mg 3.08 -0.02 -2.60", "Mg -0.02 3.08 -2.60", "Mg -3.08 0.02 -2.60", "Mg 3.04 -3.04 -2.71", "Mg -3.04 3.04 -2.71"]}}, "lone_adatom": {"binding_against_the_free_atom_eV": {"r²SCAN+rVV10": 1.66, "PBEsol": 1.74, "rev-vdW-DF2": 1.65}, "in_r²SCAN+rVV10": {"each_atom's_nearest_in_the_slab_ang": ["O 2.21"], "heights_over_the_clean_slab's_highest_atom_but_H_ang": [2.29], "largest_move_of_a_slab_atom_but_H_ang": 0.08, "bader_charge_e": -0.03, "atoms'_Hirshfeld_moments_muB": [4.3], "moment_of_the_cell_muB": 5.0, "highest_filled_and_lowest_empty_level_on_the_mesh_from_the_vacuum_eV": [-3.16, -1.7]}}, "free_atom's_unpaired_electrons": {"r²SCAN+rVV10": 5.0, "PBEsol": 5.0, "rev-vdW-DF2": 5.0, "HSE06+D3(BJ)": 5.0}, "bulk_metal_cohesive_energy_eV": {"r²SCAN+rVV10": 6.76, "PBEsol": 7.7, "rev-vdW-DF2": 7.34}, "clean_slab_in_r²SCAN+rVV10": {"band_edges_from_the_vacuum_on_a_2x2_mesh_through_Gamma_eV": [-5.46, -1.36]}, "other_runs": "Those of the lone adatom, the clean slab and the other references are in this pair's record of two atoms, and each smaller cluster's in its own.", "notes_on_the_results": {"doubts": ["The program questioned the state or energy of the free atom in PBEsol (fractionally_occupied_shell) and the free atom in rev-vdW-DF2 (fractionally_occupied_shell)."]}, "run_times": ["relaxations with a learned potential, and not DFT, 5 runs (101 atoms): 1 to 32 s each on one shared H100.", "search for a cluster's structures on the learned potential PET-MAD-S v1.6.0 (101 atoms): 420 s on 8 vCPUs (AMD EPYC).", "search for a cluster's structures on the learned potential PET-OMat-S v1.0.0 (101 atoms): 350 s on 8 vCPUs (AMD EPYC).", "r²SCAN+rVV10 points of a first look at a cluster, in the DFT code, 12 runs (101 atoms): 16 to 23 s each on one H100.", "r²SCAN+rVV10 points of a first look at a cluster (first steps chosen on PET-MAD-S v1.6.0, corrected to them), in the DFT code, 5 runs (101 atoms): 23 to 34 s each on one H100.", "r²SCAN+rVV10 points of a first look at a cluster (first steps chosen on PET-OMat-S v1.0.0, corrected to them), in the DFT code, 4 runs (101 atoms): 23 to 28 s each on one H100.", "r²SCAN+rVV10 points that relax a cluster (first steps chosen on PET-OMat-S v1.0.0, corrected to them), in the DFT code, 3 runs (101 atoms): 18 to 40 s each on one H100.", "r²SCAN+rVV10 points that relax a cluster (first steps chosen on PET-MAD-S v1.6.0, corrected to them), in the DFT code, 2 runs (101 atoms): 23 to 27 s each on one H100.", "r²SCAN+rVV10 points that relax a cluster, in the DFT code (101 atoms): 12 s on one H100.", "r²SCAN+rVV10 points that relax a cluster, with the search for lower states (first steps chosen on PET-MAD-S v1.6.0, corrected to them), in the DFT code, 2 runs (101 atoms): 50 to 51 s each on one H100.", "PBEsol points that relax a cluster, with the search for lower states (first steps chosen on PET-MAD-S v1.6.0, corrected to them), in the DFT code, 2 runs (101 atoms): 32 to 47 s each on one H100.", "rev-vdW-DF2 points that relax a cluster, with the search for lower states (first steps chosen on PET-MAD-S v1.6.0, corrected to them), in the DFT code, 2 runs (101 atoms): 35 to 70 s each on one H100.", "r²SCAN+rVV10 single points of a cluster lifted off its slab, with the search for lower states, in the DFT code, 2 runs (5 atoms): 14 to 20 s each on one H100."]}